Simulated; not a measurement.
{"subject": "a clean grain boundary", "material": "CoSi2 (fluorite)", "boundary": "Σ67 (337)[1-10] symmetric tilt boundary", "method": "Plane-wave PAW DFT in our DFT code, at 0 K, without vibrations or spin–orbit coupling. The cell is a periodic bicrystal of 246 atoms, with two equivalent boundaries about 13 Å apart. r²SCAN relaxed its atoms (to 0.01 eV/Å, from a shaken start in place of the program's test for saddles) and its third vector, with the other two held at r²SCAN's bulk lattice. The boundary's energy is the bicrystal's excess over the perfect crystal, on the same k-points in the plane. The work of separation is the energy to part one boundary into two faces in the same repeat, so it has no plastic work and no larger reconstruction. The faces are as the cut leaves them, and may keep part of the boundary. r²SCAN relaxed the faces on a coarser mesh, and their energy is on the bicrystal's. The values in PBEsol and RPBE are single points on r²SCAN's structures, scaled evenly to each method's own bulk volume. The bicrystal's mesh has 30 k-points, a Gaussian smearing of 0.15 eV is extrapolated to none, and the smooth cutoff's middle is 510 eV in r²SCAN, 450 eV in PBEsol and 450 eV in RPBE. The search for lower electronic states was on for these energies.", "search": "Potentials only proposed the structures. 3,199 trials, many with annealing, varied the grains' slide and the boundary's number of atoms, in repeats of up to 2 coincidence cells, at the crystal's own composition. Most ran on the learned potential NEP89, and the learned potential PET-MAD ranked the best. The first two searches, which were independent, did not end on the same energy. r²SCAN relaxed 6 candidates, and this is the lowest that ended soundly, or the simplest within 0.003 J/m² plus 0.7% of it. The cut is the weakest that the potential found among 149 flat and wavy ones, with the two weakest compared in r²SCAN.", "lab_check": "Our energies of conducting compounds' boundaries have no lab check, as we found no usable measurement.", "our_tests": "These are of samples from all our crystals. Of 62 boundaries searched again, about three times as long and from other seeds, 4 fell by 3 to 5% in energy and no other by over 1%. In 30, grains 1.7 times as thick changed the energy by 1.3% on average (at most 6.5%), and the excess volume by 0.03 Å (10% of its mean). Relaxing 13 again, with no symmetry and the program's own tolerances and test for saddles, left 12 within 0.5%, while one grain of the other transformed. On six, VASP's r²SCAN was within 3% of our DFT code's in the work of separation, and in the energy within 4%, or 0.003 J/m² for a twin of 0.02.", "doubts": ["Its work of separation is an upper bound, as a larger repeat or a further search may find a weaker cut.", "Some of these results are doubtful; see the notes after them."], "geometry": {"relation": "The upper grain is the lower one turned by 180° about the boundary's normal.", "disorientation_deg": 60.5, "lower_grain's_directions": {"x": "[1-10]", "y": "[77-6]"}, "r²SCAN_lattice_constants_A": [5.316, 5.316, 5.316], "in_series": ["symmetric tilt about [1-10], at 62.4° (the tilt angle, which is 0° on (001))"]}, "boundary_energy_J_m2": {"r²SCAN": 1.049, "PBEsol": 0.952, "RPBE": 0.849}, "work_of_separation_J_m2": {"r²SCAN": 3.2, "PBEsol": 3.43, "RPBE": 2.52}, "agreement": "The methods agree on the sign of the boundary's energy, and span 19% of r²SCAN's value. The methods agree on the sign of the work of separation, and span 28% of r²SCAN's value.", "r²SCAN_form": {"about": "A bond joins unlike atoms within 2.88 Å, so any between like atoms go uncounted. An atom is disturbed if its nearest shells, of twelve or more atoms, lie, as a root mean square, over a tenth of the shortest bond from their places in either grain. A hole's radius is the distance from its middle to the nearest nucleus. Counts are for one boundary.", "excess_volume_A3_per_A2": 0.12, "repeat_in_coincidence_cells": 2, "repeat's_area_A2": 115.6, "the_boundary's_plane_is": "no mirror or glide plane", "disturbed_atoms_per_nm2": 46.7, "net_bonds_missing_per_nm2": 2.6, "bonds_cut_in_separation_per_nm2": 20.8, "shortest_distances_A": {"bicrystal": {"Co–Co": 2.45, "Co–Si": 2.18, "Si–Si": 2.25}, "bulk": {"Co–Co": 3.76, "Co–Si": 2.3, "Si–Si": 2.66}}, "roomiest_hole's_radius_A": {"bicrystal": 2.34, "bulk": 2.3}}, "r²SCAN_sites": {"about": "The 12 most disturbed of the boundary's unlike sites, and then the bulk's.", "columns": ["element", "height_over_the_boundary_A", "in_each_repeat", "bonds", "shortest_bond_A", "mean_bond_A", "voronoi_volume_A3"], "rows": [["Co", 1.45, 1, 7, 2.27, 2.37, 11.0], ["Si", -1.01, 1, 3, 2.19, 2.26, 12.7], ["Si", -1.01, 1, 3, 2.19, 2.26, 12.7], ["Si", 0.07, 1, 4, 2.31, 2.38, 15.8], ["Si", 0.07, 1, 4, 2.31, 2.38, 15.8], ["Co", 0.14, 1, 9, 2.39, 2.47, 12.2], ["Co", 0.14, 1, 9, 2.39, 2.47, 12.2], ["Si", 0.08, 1, 3, 2.23, 2.24, 15.1], ["Si", 1.23, 1, 3, 2.18, 2.29, 12.7], ["Si", 1.23, 1, 3, 2.18, 2.29, 12.7], ["Si", 0.07, 1, 3, 2.22, 2.24, 15.2], ["Co", 0.08, 1, 8, 2.27, 2.33, 11.4], ["Co", "bulk", null, 8, 2.3, 2.3, 10.6], ["Si", "bulk", null, 4, 2.3, 2.3, 13.5]]}, "r²SCAN_other_forms": [{"repeat_in_coincidence_cells": 2, "boundary_energy_J_m2": 1.051, "excess_volume_A3_per_A2": 0.12}, {"repeat_in_coincidence_cells": 2, "boundary_energy_J_m2": 1.075, "excess_volume_A3_per_A2": 0.12}], "r²SCAN_structure": {"about": "The relaxed bicrystal, in Cartesian Å. One boundary lies at z = 13.44, and the other at about 0.", "cell": [[7.517, 0.0, 0.0], [1.879, 15.383, 0.0], [0.0, 0.0, 26.873]], "atoms": ["Si 6.58 9.59 0.06", "Si 2.82 14.14 0.07", "Si 2.69 4.96 0.07", "Si 6.71 4.95 0.07", "Si 2.82 9.57 0.07", "Si 6.58 14.17 0.08", "Co 2.82 11.87 0.08", "Co 6.57 11.91 0.08", "Co 6.65 2.50 0.14", "Co 2.75 2.50 0.14", "Co 8.45 8.73 1.22", "Co 4.70 8.67 1.22", "Si 2.82 0.27 1.23", "Si 6.58 0.27 1.23", "Si 8.45 11.09 1.28", "Si 4.70 11.07 1.29", "Si 4.70 6.38 1.39", "Si 0.94 6.50 1.40", "Co 0.94 4.08 1.45", "Si 4.70 1.98 1.50", "Si 0.94 1.82 1.61", "Co 6.58 15.03 2.13", "Co 2.82 14.95 2.14", "Si 6.58 12.67 2.26", "Si 2.82 12.63 2.26", "Co 2.79 5.64 2.35", "Co 6.61 5.64 2.35", "Si 2.82 8.04 2.39", "Si 6.58 8.03 2.39", "Si 2.89 3.37 2.56", "Si 6.51 3.37 2.56", "Si 4.70 14.18 3.25", "Si 8.45 14.18 3.25", "Co 4.70 11.91 3.37", "Co 8.45 11.91 3.37", "Si 4.70 9.58 3.39", "Si 8.46 9.59 3.40", "Si 4.70 5.03 3.60", "Si 0.94 5.07 3.68", "Co 0.94 2.75 3.69", "Co 4.70 2.70 3.72", "Si 0.94 0.46 4.20", "Si 4.70 0.44 4.23", "Si 2.82 11.20 4.50", "Si 6.58 11.20 4.51", "Co 2.82 8.90 4.54", "Co 6.57 8.90 4.54", "Si 2.82 6.61 4.55", "Si 6.58 6.61 4.55", "Si 6.59 2.05 4.93", "Si 2.81 2.05 4.93", "Co 8.46 15.13 5.27", "Co 4.69 15.13 5.27", "Si 4.70 12.80 5.49", "Si 8.46 12.81 5.50", "Co 4.70 5.96 5.69", "Si 8.46 8.28 5.74", "Si 4.70 8.28 5.74", "Co 0.94 5.97 5.74", "Si 4.70 3.66 5.86", "Si 0.94 3.67 5.87", "Si 2.82 14.38 6.35", "Si 6.58 14.38 6.35", "Co 6.57 12.10 6.64", "Co 2.82 12.10 6.64", "Si 2.82 9.80 6.72", "Si 6.58 9.80 6.72", "Si 6.57 5.29 6.89", "Si 2.82 5.29 6.89", "Co 6.58 2.99 7.00", "Co 2.82 2.99 7.00", "Si 2.82 0.70 7.30", "Si 6.58 0.70 7.31", "Si 8.46 11.45 7.81", "Si 4.70 11.45 7.82", "Si 4.70 6.86 7.85", "Si 0.94 6.87 7.87", "Co 8.46 9.17 7.93", "Co 4.70 9.17 7.94", "Si 0.94 2.26 8.12", "Si 4.70 2.27 8.12", "Co 2.82 15.32 8.38", "Co 6.58 15.32 8.38", "Si 2.82 13.02 8.76", "Si 6.57 13.02 8.76", "Co 2.82 6.25 9.01", "Co 6.57 6.24 9.01", "Si 2.82 3.94 9.09", "Si 6.58 3.94 9.10", "Si 2.82 8.55 9.11", "Si 6.58 8.55 9.11", "Si 4.70 14.63 9.48", "Si 8.46 14.63 9.49", "Co 8.46 12.35 9.99", "Co 4.70 12.36 10.03", "Si 8.46 10.05 10.08", "Si 4.70 10.06 10.10", "Si 0.94 5.51 10.12", "Si 4.70 5.53 10.13", "Co 0.95 3.20 10.20", "Co 4.69 3.21 10.20", "Si 0.95 0.96 10.36", "Si 4.69 0.96 10.36", "Si 2.82 7.08 11.17", "Si 6.58 7.08 11.17", "Si 2.82 11.74 11.21", "Si 6.58 11.74 11.21", "Si 6.58 2.57 11.35", "Si 2.82 2.54 11.35", "Co 6.58 9.45 11.42", "Co 2.81 9.45 11.42", "Co 6.58 0.27 11.49", "Co 2.82 0.20 11.51", "Si 8.46 13.33 12.04", "Si 4.70 13.27 12.15", "Co 0.94 6.33 12.21", "Co 4.70 6.37 12.23", "Si 0.95 4.05 12.25", "Si 4.69 4.06 12.25", "Si 8.46 8.57 12.38", "Si 4.70 8.62 12.40", "Si 6.59 14.97 12.42", "Si 2.80 14.97 12.42", "Si 2.82 5.79 13.50", "Si 6.58 1.24 13.50", "Si 6.71 10.43 13.50", "Si 2.69 10.43 13.50", "Si 6.58 5.82 13.51", "Si 2.82 1.21 13.51", "Co 6.57 3.51 13.52", "Co 2.83 3.48 13.52", "Co 6.65 12.88 13.58", "Co 2.75 12.88 13.58", "Co 0.94 6.65 14.65", "Co 4.69 6.71 14.65", "Si 6.58 15.11 14.66", "Si 2.82 15.12 14.66", "Si 0.95 4.29 14.72", "Si 4.69 4.32 14.72", "Si 4.70 9.01 14.83", "Si 8.46 8.89 14.84", "Co 8.46 11.30 14.89", "Si 4.70 13.40 14.94", "Si 8.46 13.56 15.05", "Co 2.82 0.35 15.57", "Co 6.58 0.44 15.57", "Si 2.82 2.71 15.69", "Si 6.58 2.76 15.70", "Co 2.79 9.75 15.78", "Co 6.60 9.74 15.78", "Si 6.57 7.35 15.82", "Si 2.82 7.35 15.83", "Si 6.51 12.01 15.99", "Si 2.89 12.01 15.99", "Si 4.69 1.20 16.69", "Si 0.94 1.20 16.69", "Co 4.69 3.48 16.80", "Co 0.95 3.47 16.81", "Si 4.70 5.80 16.83", "Si 0.94 5.79 16.84", "Si 4.70 10.36 17.03", "Si 8.46 10.31 17.11", "Co 8.46 12.63 17.12", "Co 4.70 12.69 17.15", "Si 8.46 14.92 17.64", "Si 4.70 14.94 17.67", "Si 6.58 4.18 17.94", "Si 2.82 4.19 17.94", "Co 6.57 6.48 17.98", "Co 2.82 6.48 17.98", "Si 6.58 8.77 17.99", "Si 2.81 8.78 17.99", "Si 2.81 13.33 18.36", "Si 6.59 13.33 18.36", "Co 0.93 0.25 18.71", "Co 4.70 0.26 18.71", "Si 4.70 2.58 18.93", "Si 0.94 2.58 18.93", "Co 4.70 9.43 19.13", "Si 0.94 7.10 19.17", "Co 8.46 9.41 19.18", "Si 4.70 7.10 19.18", "Si 4.70 11.72 19.29", "Si 8.46 11.71 19.31", "Si 6.58 1.01 19.78", "Si 2.82 1.00 19.79", "Co 2.82 3.28 20.08", "Co 6.58 3.28 20.08", "Si 6.58 5.58 20.15", "Si 2.82 5.58 20.16", "Si 6.57 10.09 20.32", "Si 2.82 10.09 20.32", "Co 2.82 12.39 20.44", "Co 6.58 12.39 20.44", "Si 6.58 14.69 20.74", "Si 2.82 14.69 20.74", "Si 0.94 3.93 21.25", "Si 4.70 3.93 21.26", "Si 4.70 8.52 21.28", "Si 8.46 8.51 21.31", "Co 0.94 6.21 21.36", "Co 4.70 6.21 21.38", "Si 8.46 13.12 21.56", "Si 4.70 13.11 21.56", "Co 6.58 0.07 21.81", "Co 2.82 0.06 21.82", "Si 6.57 2.37 22.19", "Si 2.83 2.36 22.20", "Co 6.57 9.14 22.45", "Co 2.82 9.14 22.45", "Si 6.58 11.44 22.53", "Si 2.82 11.45 22.53", "Si 6.58 6.83 22.55", "Si 2.82 6.83 22.55", "Si 4.70 0.75 22.92", "Si 0.94 0.75 22.92", "Co 0.94 3.03 23.43", "Co 4.70 3.02 23.46", "Si 0.94 5.33 23.52", "Si 4.70 5.33 23.54", "Si 8.46 9.87 23.55", "Si 4.70 9.86 23.57", "Co 8.45 12.18 23.63", "Co 4.70 12.17 23.64", "Si 8.45 14.43 23.80", "Si 4.71 14.42 23.80", "Si 6.58 8.31 24.60", "Si 2.82 8.31 24.61", "Si 6.58 3.65 24.64", "Si 2.82 3.65 24.64", "Si 2.82 12.81 24.79", "Si 6.58 12.85 24.79", "Co 2.81 5.93 24.85", "Co 6.59 5.93 24.86", "Co 2.82 15.12 24.93", "Co 6.58 15.18 24.95", "Si 0.94 2.05 25.47", "Si 4.70 2.11 25.59", "Co 8.46 9.05 25.65", "Co 4.70 9.01 25.67", "Si 8.45 11.34 25.69", "Si 4.70 11.32 25.69", "Si 0.94 6.81 25.82", "Si 4.70 6.77 25.84", "Si 2.81 0.41 25.86", "Si 6.59 0.41 25.86"]}, "notes_on_the_results": {"doubts": ["So one of another composition may be lower.", "Few or none of the search's random starts led straight to this form, so a lower one may well exist.", "The grains are distorted even in their middles (an atom's neighbours lie up to 0.16 Å from their places), so the two boundaries interact. ", "Its other forms may differ from it only in their grains' thickness.", "In r²SCAN the cleaved cell is spin-polarised."]}, "run_times": ["search for the boundary's low forms, on the learned potential NEP89 (in LAMMPS) and the learned potential PET-MAD, 4 runs: 1,235 to 1,715 s each on 16 vCPUs (AMD EPYC, Intel Xeon).", "r²SCAN relaxation of the bulk, in our DFT code (3 atoms): 19 s on 16 vCPUs (AMD EPYC).", "r²SCAN relaxation of one form of the boundary, with single points of it and of the perfect crystal, in our DFT code, 3 runs (234 to 246 atoms): 729 to 909 s each on 32 vCPUs (AMD EPYC).", "r²SCAN relaxation of one form of the boundary, with single points of it and of the perfect crystal, in our DFT code, 3 runs (120 to 126 atoms): 487 to 860 s each on 16 vCPUs (AMD EPYC).", "r²SCAN single points of the bicrystal and the perfect crystal, in our DFT code, 3 runs (234 to 246 atoms): 1,727 to 2,424 s each on 32 vCPUs (AMD EPYC).", "search for the weakest cut, on the learned potential PET-MAD (246 atoms): 364 s on 16 vCPUs (AMD EPYC).", "r²SCAN relaxation and single point of the cleaved cell, in our DFT code, 2 runs (246 atoms): 4,633 to 8,551 s each on 32 vCPUs (AMD EPYC).", "PBEsol relaxation of the bulk, in our DFT code (3 atoms): 15 s on 16 vCPUs (AMD EPYC).", "PBEsol single points of the bicrystal and the perfect crystal, in our DFT code (246 atoms): 1,295 s on 32 vCPUs (AMD EPYC).", "PBEsol single point of the cleaved cell, in our DFT code (246 atoms): 538 s on 32 vCPUs (AMD EPYC).", "RPBE relaxation of the bulk, in our DFT code (3 atoms): 15 s on 16 vCPUs (AMD EPYC).", "RPBE single points of the bicrystal and the perfect crystal, in our DFT code (246 atoms): 2,435 s on 32 vCPUs (Intel Xeon).", "RPBE single point of the cleaved cell, in our DFT code (246 atoms): 1,686 s on 32 vCPUs (Intel Xeon)."]}